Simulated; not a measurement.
{"formula": "Sr5SiSb2", "space_group": "Pnma", "property": "Bader charges", "method": {"name": "r²SCAN+rVV10, with Bader's analysis of the density", "program": "our DFT code", "known_error": "In our tests on over 100 crystals, our DFT code's and VASP's mean charges of an element differed by 0.01 e in the median, and by about 0.3 e at most, in perchlorates, where our DFT code's match a calculation with all the electrons."}, "notes": ["Sites are numbered by element in the order of the structure's list, and are given only where an element's atoms differ by 0.05 e or more.", "A Bader charge is not an oxidation state: in a salt it's usually smaller, and in an alloy it also counts how the atoms share the space.", "Our own script averages the atoms' charges, and gives any maximum of the density on a bond between two like atoms of a non-metal or metalloid to those atoms.", "The values leave out spin–orbit coupling.", "The remaining notes are on the crystal's structure and ground state.", "Without spin–orbit coupling, a narrow gap in r²SCAN+rVV10 of a compound of Sb, Te, Hg or Tl can be too wide as well as too narrow."], "values": {"mean_charges_e": {"Sr": 1.33, "Si": -2.45, "Sb": -2.09}, "charges_of_unlike_sites_e": {"Sr1": 1.32, "Sr2": 1.36, "Sr3": 1.36, "Sr4": 1.3}, "mean_basin_volumes_Å3": {"Sr": 23.0, "Si": 52.5, "Sb": 58.2}}, "structure": {"cell": {"a": 13.569, "b": 9.879, "c": 8.465}, "sites": [["Sr", "4c", 0.0002, 0.25, 0.0518], ["Sr", "4c", 0.194, 0.25, 0.6567], ["Sr", "4c", 0.2849, 0.25, 0.1792], ["Sr", "8d", 0.0835, 0.525, 0.3306], ["Si", "4c", 0.0066, 0.25, 0.4463], ["Sb", "8d", 0.1695, 0.0047, 0.9523]], "relaxed_in": "r²SCAN+rVV10", "starting_structure": "a guess, made by putting other elements into another crystal's structure, and relaxing or resizing it with learned potentials"}, "ground_state": {"method": "r²SCAN+rVV10", "program": "our DFT code", "energy_above_hull_meV_per_atom": 3, "magnetic_order": "none"}, "run_times": {"this_property": ["Our DFT code, r²SCAN+rVV10 single point with Bader charges (32 atoms, 36 k-points): 38 s on 16 vCPUs (AMD EPYC)."]}}